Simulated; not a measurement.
{"reaction": "MoBr4 + SiCl4 → MoBr3Cl + SiBrCl3", "what": "Exchange of ligands in the gas: Br on Mo changes places with Cl on the Si of SiCl4.", "about": "One reaction of two uncharged molecules in the gas. The first is a precursor for atomic layer or chemical vapour deposition, a fragment of one or the product of its earlier exchanges, and the other a co-reactant, etchant, by-product or radical that it may meet. Such reactions run where doses overlap, and are only analogues of those on a surface. The reaction was listed by rule, so the same pair may react faster in another way, and its molecules may never have been made. Each is taken as a monomer, though some, such as BH3 and many of Al's, dimerise. Formulas show which atoms are joined, and no multiple bonds.", "method": {"program": "PySCF 2.15.1, in Gaussian basis sets with density fitting. Elements beyond Kr have scalar-relativistic core potentials, and lighter ones no relativity.", "search": "The learned potential OrbMol-v2 searched each molecule's shapes, conformers and spins. It sought the path from random guesses with the bonds half made, and by drawing the free molecules together, and followed each saddle down on both sides. Isomers of one complex are taken to interconvert freely.", "structures": "The lowest few forms of each molecule and the lowest path's saddles were relaxed in ωB97X-D3(BJ), in def2-TZVP with def2-SVP on C and H. So were that path's intermediates, and the reactants' complex and the deepest one where the potential binds them by over 34 kJ/mol, in one whole spin. That functional also gave the harmonic vibrations (by finite differences), the dipoles, the Mayer bond orders and the Hirshfeld charges, whose free atoms are spherical, spin-restricted Hartree–Fock ones.", "energies": "Single points on those structures in def2-TZVPD, with no counterpoise correction. ωB97M-V is the main method, and each molecule has the spin that is lowest in it. Open shells are unrestricted, and so is a singlet saddle, pair's complex or molecule with a partly filled d shell, where ωB97X-D3(BJ) finds that lower. Those states were tested for stability only in that functional, from which the others start. The d⁰ molecules of Cr, Ru and Os were tested too, unless a doubt says otherwise, but are taken as open shells only where all four functionals prefer that by 8 kJ/mol or more, since exact exchange favours it. Other singlet molecules are restricted and untested. r²SCAN has no exact exchange, and usually puts barriers too low. Spin–orbit coupling is left out, but for the levels of free O, OH and halogen atoms, which are from separate first-order PBE0 runs in our DFT code.", "CCSD(T)": "On restricted Hartree–Fock orbitals with a frozen core, in def2-TZVPP, plus MP2's change on going to def2-QZVPP. It isn't extrapolated to a complete basis. Transition metals' outer s and p shells, and the d shells of Ga to Br and In to I, are correlated in these valence bases with no counterpoise correction, which overbinds their saddles and complexes (by up to 26 kJ/mol, or 39%, in a few tests in MP2).", "thermal_terms": "Ideal gases at 1 bar, of rigid rotors with unscaled harmonic vibrations, each in one conformer. The entropy of modes under about 100 cm⁻¹ is damped by Grimme's formula. All the methods share these terms.", "rates": "Transition-state theory from the free reactants over each saddle, with Eckart's tunnelling. That is in series with their meeting, as hard spheres 5 Å across, and with the products' parting, by detailed balance with such a meeting (or for a single product, with its falling apart at kT/h). They're forward rates, in the limit of high pressure, with any complex in a steady state. An error of 10 kJ/mol changes one eightfold at 300 °C. The shared entropies' error can be tenfold too, and isn't in the spread."}, "known_errors": ["Against measurements on small molecules, ωB97M-V missed three of our five marks. Its reaction enthalpies are off by 7 kJ/mol on average (8%) in 27 cases with no transition metal, which passed, and by 20 (24%) in 14 with one, which missed. Its 16 rates of abstraction are off threefold on average, which passed. Its 12 other rates are off twentyfold, and their changes between like cases by 106%, which missed. The worst are its only two of transition metals: Ti(NMe2)4 with NH3 is ten million times too slow, for no known reason, and Fe(CO)4 with H2, which changes spin, 20,000 times too fast. Its 20 activation energies are off by 7 kJ/mol (42%), which missed. In that order CCSD(T), which lacks that Ti case, is off by 6%, 16%, elevenfold, eightfold and 21%. Four more cases have no calculated rate. Nearly all the rates are of silanes and germanes, and none is of Mo, W, Ru, Rh or Ir, nor of an exchange between centres, a silylation, an addition to an oxo or a transfer of O.", "In 47 random cases with a rate, most of them small, a separate search from other random starts gave one over ten times higher in 1 (2%), by 300,000 times, and over ten times lower in 2.", "DFT refines only the potential's lowest saddle for a stage, unless that fails. "], "molecules": {"MoBr4": {"spin": "triplet", "other_spins_over_it_kJ_mol": {"singlet, as one determinant that mixes spins (⟨S²⟩ is 1.00 in ωB97M-V), so the pure spin's gap can be twice this": {"ωB97M-V": 33.7, "PW6B95-D3(BJ)": 31.6, "PBE0-D3(BJ)": 34.6, "r²SCAN-D4": 41.5}}, "reacting_bonds": ["Mo–Br 2.36 Å, order 1.17"], "charges_e": ["Mo +0.49"], "dipole_D": 0.0, "symmetry_number": 12}, "SiCl4": {"spin": "singlet", "reacting_bonds": ["Si–Cl 2.02 Å, order 1.25"], "charges_e": ["Si +0.34"], "dipole_D": 0.01, "symmetry_number": 12}, "MoBr3Cl": {"spin": "triplet", "other_spins_over_it_kJ_mol": {"singlet, as one determinant that mixes spins (⟨S²⟩ is 1.00 in ωB97M-V), so the pure spin's gap can be twice this": {"ωB97M-V": 33.8, "PW6B95-D3(BJ)": 31.8, "PBE0-D3(BJ)": 34.7, "r²SCAN-D4": 41.7}}, "reacting_bonds": ["Mo–Cl 2.22 Å, order 1.13"], "charges_e": ["Mo +0.52"], "dipole_D": 0.12, "symmetry_number": 3}, "SiBrCl3": {"spin": "singlet", "reacting_bonds": ["Si–Br 2.18 Å, order 1.25"], "charges_e": ["Si +0.32"], "dipole_D": 0.09, "symmetry_number": 3}}, "reaction_enthalpy_at_298_K_kJ_mol": {"ωB97M-V": 13.5, "PW6B95-D3(BJ)": 15.0, "PBE0-D3(BJ)": 13.7, "r²SCAN-D4": 14.1, "CCSD(T)": 16.8, "range": "3.3 kJ/mol, 23% of their mean size", "signs": "agree"}, "of_which_zero_point_kJ_mol": -0.3, "reaction_entropy_at_298_K_J_mol_K": 26.6, "ωB97M-V_reaction_free_energy_at_1_bar_kJ_mol": {"100 °C": 3.5, "200 °C": 0.6, "300 °C": -2.2, "400 °C": -5.0}, "paths": [{"whole_spin": "triplet", "tries": 216, "path": "The lowest found. A lower one may exist.", "stages": [{"saddle_between": "the reactants' complex and the products' complex, by descents in DFT", "imaginary_mode_cm-1": "33i", "enthalpy_over_the_free_reactants_at_298_K_kJ_mol": {"ωB97M-V": 109.3, "PW6B95-D3(BJ)": 100.9, "PBE0-D3(BJ)": 98.9, "r²SCAN-D4": 111.7, "range": "12.8 kJ/mol, 12% of their mean size", "signs": "agree"}, "of_which_zero_point_kJ_mol": 2.0, "entropy_at_298_K_J_mol_K": -168.6, "parting": ["Mo–Br 2.59 Å, order 0.65", "Si–Cl 2.28 Å, order 0.70"], "forming": ["Mo–Cl 2.37 Å, order 0.69", "Si–Br 2.50 Å, order 0.67"], "charge_on_the_first_reactants_atoms_e": 0.0, "spin_on_them": 1.96, "structure_Å": "Mo 0.00 0.00 0.00; Br -0.61 0.04 2.33; Br -0.99 2.03 -0.65; Br 2.33 0.18 0.28; Br 0.40 -0.66 -2.47; Cl -0.61 -3.20 -3.98; Si -1.57 -2.18 -2.50; Cl -1.24 -2.00 -0.25; Cl -2.93 -3.68 -2.02; Cl -2.81 -0.68 -3.05"}], "lowest_complexes_found": [{"what": "the reactants' complex", "enthalpy_over_the_free_reactants_at_298_K_kJ_mol": {"ωB97M-V": -11.1, "PW6B95-D3(BJ)": -15.5, "PBE0-D3(BJ)": -12.4, "r²SCAN-D4": -6.5, "range": "9.0 kJ/mol, 79% of their mean size", "signs": "agree"}, "entropy_at_298_K_J_mol_K": -128.9, "parting": ["Mo–Br 2.36 Å, order 1.15", "Si–Cl 2.02 Å, order 1.20"], "forming": ["Mo–Cl 3.63 Å, order 0.06", "Si–Br 3.99 Å, order 0.00"], "charge_on_the_first_reactants_atoms_e": -0.02, "spin_on_them": 2.0}]}], "rates": {"°C": [100, 200, 300, 400], "log10_rate_constant_cm3_per_molecule_and_s": {"ωB97M-V": [-30.6, -27.2, -25.0, -23.4], "PW6B95-D3(BJ)": [-29.4, -26.3, -24.2, -22.7], "PBE0-D3(BJ)": [-29.1, -26.0, -24.0, -22.6], "r²SCAN-D4": [-30.9, -27.5, -25.2, -23.5], "range": [1.8, 1.5, 1.2, 0.9]}, "ωB97M-V_log10_chance_per_collision": [-20.9, -17.5, -15.4, -13.8], "ωB97M-V_limited_at_300_°C_by": "a saddle", "ωB97M-V_tunnelling_factor_at_the_highest_saddle": [1.0, 1.0, 1.0, 1.0]}, "doubts": ["Some of these results are doubtful; see the notes after them."], "notes_on_the_results": {"doubts": ["DFT didn't confirm the potential's lowest saddle for a stage of the triplet path, so the one given is from its next, which was up to 39 kJ/mol higher."]}, "run_times": ["search over shapes, conformers and spins, with the learned potential OrbMol-v2, 4 runs (5 atoms): 10 to 17 s each on 4 vCPUs (AMD EPYC, Intel Xeon).", "ωB97X-D3(BJ) relaxations and vibrations, and single points in four functionals, in PySCF, 2 runs (5 atoms): 2,196 to 6,673 s each on 16 vCPUs (AMD EPYC, Intel Xeon).", "ωB97X-D3(BJ) relaxations and vibrations, and single points in four functionals, in PySCF, 2 runs (5 atoms): 105 to 165 s each on 8 vCPUs (AMD EPYC).", "search for a reaction's path, with the learned potential OrbMol-v2, 2 runs (10 atoms): 296 to 387 s each on 16 vCPUs (AMD EPYC).", "ωB97X-D3(BJ) saddle search and vibrations, and single points in four functionals, in PySCF (10 atoms): 45,539 s on 16 vCPUs (AMD EPYC).", "ωB97X-D3(BJ) relaxation of a complex, its vibrations, and single points in four functionals, in PySCF (10 atoms): 6,436 s on 16 vCPUs (AMD EPYC).", "CCSD(T) in a triple-zeta basis, and MP2 in that and a quadruple-zeta one, in PySCF (5 atoms): 3,244 s on 32 vCPUs (Intel Xeon).", "CCSD(T) in a triple-zeta basis, and MP2 in that and a quadruple-zeta one, in PySCF, 2 runs (5 atoms): 164 to 267 s each on 8 vCPUs (AMD EPYC).", "CCSD(T) in a triple-zeta basis, and MP2 in that and a quadruple-zeta one, in PySCF (5 atoms): 6,082 s on 16 vCPUs (Intel Xeon)."]}